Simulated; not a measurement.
{"property": "wetting of a surface by a metal: the energies of its first pseudomorphic layers", "metal": "Nb", "substrate": "Pt(100)", "series": ["Whole layers on Pt(100), by the metal", "Whole layers of Nb, by the substrate"], "slab": "The slab was cut from the bulk crystal, and its lowest 2 atoms are held. Its cell has 9 atoms.", "method": "Plane-wave PAW DFT, with a dipole correction, a 17×17 k-mesh and 0.15 eV of Gaussian smearing, from which the energies are extrapolated to none. r²SCAN+rVV10 (cutoff 570 eV) chose the structures. PBEsol (420 eV), rev-vdW-DF2 (420 eV) and RPBE (420 eV) relaxed those again wherever they give a value, with no wider search. Each of these has its own lattice constant. In the DFT code each final energy had a search for lower electronic states with collinear spins, which doesn't try every magnetic order. There is no spin–orbit, zero-point or thermal term, and no vibrations were calculated. The free atom is in each method's lowest state, which needn't be the real atom's.", "search": "Each layer has one atom in the face's smallest cell. It was relaxed from each deep hollow of the best stack so far. Each method then relaxed the best again from a shifted start with no symmetry, while the other places may be saddles. The buried layer began as the first, with its atom and the substrate's top one swapped. The face's smallest cell allows nothing with a longer period, such as a slightly denser or looser layer, a dislocation, a ripple, or an alloy or antiferromagnetic order within a layer, any of which could lie lower. The clean face is unreconstructed too, which favours wetting where the real one reconstructs.", "definitions": "A layer's energy is the best stack's with it less the best without it, for each atom, over the unstrained bulk metal. If the first is negative, a whole layer is lower than large islands on this bare surface, so the metal wets it in equilibrium. If it's positive, this pseudomorphic layer alone doesn't wet.", "known_errors": "This method missed our own mark against measurements. In r²SCAN+rVV10 the first layer's sign gave the observed growth in 29 of 35 pairs, and wrongly said 'wets' in 1 and 'does not wet' in 5, while guessing that metals alone are wetted gets 29. Most of the latter misses are cobalt's. Real growth needn't be in equilibrium, and no nitride or carbide was among those pairs. On twelve of their own faces, metals' layers, which should be zero, were within 0.04 eV of it (about 1% of their cohesive energies). The smallest cell can hold a layer that isn't stable. Growing a stack layer by layer can miss a lower one. ", "doubts": ["Some of these results are doubtful; see the notes after them."], "layers'_energies_over_the_bulk_metal_eV": {"layer 1": {"r²SCAN+rVV10": -0.48, "PBEsol": -0.4, "rev-vdW-DF2": -0.37, "RPBE": -0.27}, "layer 2": {"r²SCAN+rVV10": -0.33, "PBEsol": -0.29, "rev-vdW-DF2": -0.3, "RPBE": -0.29}, "layer 3": {"r²SCAN+rVV10": 0.28, "PBEsol": 0.3, "rev-vdW-DF2": 0.3, "RPBE": 0.28}}, "agreement_on_the_sign": {"layer 1": "all 4 methods agree", "layer 2": "all 4 methods agree", "layer 3": "all 4 methods agree"}, "first_layer's_change_of_the_surface_energy_J_per_m2": {"r²SCAN+rVV10": -0.99, "PBEsol": -0.84, "rev-vdW-DF2": -0.75, "RPBE": -0.54}, "first_layer's_binding_against_free_atoms_eV": {"r²SCAN+rVV10": 7.24, "PBEsol": 8.11, "rev-vdW-DF2": 7.71, "RPBE": 6.66}, "first_layer_buried_under_the_substrate's_top_layer_over_lying_on_it_eV": {"r²SCAN+rVV10": -1.65, "PBEsol": -1.62, "rev-vdW-DF2": -1.66, "RPBE": -1.71}, "free_atom's_unpaired_electrons": {"r²SCAN+rVV10": 5.0, "PBEsol": 5.0, "rev-vdW-DF2": 5.0, "RPBE": 5.0}, "bulk_metal_cohesive_energy_eV": {"r²SCAN+rVV10": 6.76, "PBEsol": 7.7, "rev-vdW-DF2": 7.34, "RPBE": 6.39}, "in_r²SCAN+rVV10": {"surface_cell_ang": [[2.776, 0.0], [0.0, 2.776]], "bulk_metal": "bcc, with a = 3.294 Å", "principal_strains_of_the_layers_percent": {"against its own bcc (100)": [-15.7, -15.7], "against fcc (100) at the same volume per atom": [-5.4, -5.4]}, "clean_slab": {"work_function_eV": 5.81}, "with 1 layer": {"neighbours_beneath_from_the_first_layer_up": ["4 Pt at 2.78 Å, and straight above Pt at a depth of 4.03 Å"], "bader_charges_from_the_first_layer_up_e": [0.59], "Hirshfeld_moments_from_the_first_layer_up_muB": [0.05], "top_layer's_d_band_centre_within_-10_to_8_eV_of_the_Fermi_level_eV": 0.6, "work_function_eV": 4.88, "atoms_ang": ["Pt 0.000 0.000 2.000", "Pt 1.388 1.388 3.963", "Pt 0.000 0.000 5.912", "Pt 1.388 1.388 7.875", "Pt 0.000 0.000 9.840", "Pt 1.388 1.388 11.799", "Pt 0.000 0.000 13.759", "Pt 1.388 1.388 15.732", "Pt 0.000 0.000 17.793", "Nb 1.388 1.388 19.760"]}, "with 2 layers": {"neighbours_beneath_from_the_first_layer_up": ["4 Pt at 2.81 Å, and straight above Pt at a depth of 4.07 Å", "4 Nb at 3.00 Å, and straight above Pt at a depth of 4.27 Å"], "bader_charges_from_the_first_layer_up_e": [0.73, -0.11], "Hirshfeld_moments_from_the_first_layer_up_muB": [0.0, 0.0], "top_layer's_d_band_centre_within_-10_to_8_eV_of_the_Fermi_level_eV": 0.94, "work_function_eV": 4.73, "atoms_ang": ["Pt 0.000 0.000 2.000", "Pt 1.388 1.388 3.963", "Pt 0.000 0.000 5.915", "Pt 1.388 1.388 7.880", "Pt 0.000 0.000 9.848", "Pt 1.388 1.388 11.808", "Pt 0.000 0.000 13.767", "Pt 1.388 1.388 15.739", "Pt 0.000 0.000 17.807", "Nb 1.388 1.388 19.812", "Nb 2.776 2.776 22.078"]}, "with 3 layers": {"neighbours_beneath_from_the_first_layer_up": ["4 Pt at 2.81 Å, and straight above Pt at a depth of 4.07 Å", "4 Nb at 3.09 Å, and straight above Pt at a depth of 4.40 Å", "4 Nb at 3.05 Å, and straight above Nb at a depth of 4.73 Å"], "bader_charges_from_the_first_layer_up_e": [0.6, 0.12, -0.12], "Hirshfeld_moments_from_the_first_layer_up_muB": [0.0, 0.0, 0.0], "top_layer's_d_band_centre_within_-10_to_8_eV_of_the_Fermi_level_eV": 0.86, "work_function_eV": 4.7, "atoms_ang": ["Pt 0.000 0.000 2.000", "Pt 1.388 1.388 3.963", "Pt 0.000 0.000 5.914", "Pt 1.388 1.388 7.879", "Pt 0.000 0.000 9.846", "Pt 1.388 1.388 11.806", "Pt 0.000 0.000 13.768", "Pt 1.388 1.388 15.738", "Pt 0.000 0.000 17.803", "Nb 1.388 1.388 19.807", "Nb 2.776 2.776 22.199", "Nb 4.164 4.164 24.532"]}, "with the buried layer": {"top_atoms_ang": ["Pt 0.000 0.000 13.773", "Pt 1.388 1.388 15.852", "Nb 0.000 0.000 17.817", "Pt 1.388 1.388 19.724"]}}, "notes_on_the_results": {"doubts": ["The program questioned the state or energy of the stack of 2 in r²SCAN+rVV10 (unconfirmed_state), the buried layer in r²SCAN+rVV10 (unconfirmed_nonmagnetic_state), the free atom in PBEsol (fractionally_occupied_shell) and the free atom in rev-vdW-DF2 (fractionally_occupied_shell)."]}, "run_times": ["r²SCAN+rVV10 relaxation of a bulk metal in the DFT code, 2 runs (1 atoms): 10 to 14 s each on 8 vCPUs (AMD EPYC).", "r²SCAN+rVV10 relaxation of a clean slab (9 atoms): 249 s on 16 vCPUs (AMD EPYC).", "r²SCAN+rVV10 relaxation of whole layers, with the search for lower states, in the DFT code, 4 runs (10 to 12 atoms): 687 to 1,768 s each on 8 vCPUs (AMD EPYC).", "r²SCAN+rVV10 relaxation of whole layers from a shifted start, with no symmetry, in the DFT code, 8 runs (10 to 12 atoms): 106 to 692 s each on 8 vCPUs (AMD EPYC).", "PBEsol relaxation of a bulk metal in the DFT code, 2 runs (1 atoms): 7 to 8 s each on 8 vCPUs (AMD EPYC).", "PBEsol relaxation of a clean slab (9 atoms): 7 s on 16 vCPUs (AMD EPYC).", "PBEsol relaxation of whole layers, with the search for lower states, in the DFT code, 4 runs (10 to 12 atoms): 111 to 166 s each on 8 vCPUs (AMD EPYC).", "PBEsol relaxation of whole layers from a shifted start, with no symmetry, in the DFT code, 4 runs (10 to 12 atoms): 77 to 116 s each on 8 vCPUs (AMD EPYC).", "rev-vdW-DF2 relaxation of a bulk metal in the DFT code, 2 runs (1 atoms): 9 s each on 8 vCPUs (AMD EPYC).", "rev-vdW-DF2 relaxation of a clean slab (9 atoms): 7 s on 16 vCPUs (AMD EPYC).", "rev-vdW-DF2 relaxation of whole layers, with the search for lower states, in the DFT code, 4 runs (10 to 12 atoms): 93 to 177 s each on 8 vCPUs (AMD EPYC).", "rev-vdW-DF2 relaxation of whole layers from a shifted start, with no symmetry, in the DFT code, 4 runs (10 to 12 atoms): 59 to 101 s each on 8 vCPUs (AMD EPYC).", "RPBE relaxation of a bulk metal in the DFT code, 2 runs (1 atoms): 8 s each on 8 vCPUs (AMD EPYC).", "RPBE relaxation of a clean slab (9 atoms): 8 s on 16 vCPUs (AMD EPYC).", "RPBE relaxation of whole layers, with the search for lower states, in the DFT code, 4 runs (10 to 12 atoms): 159 to 242 s each on 8 vCPUs (AMD EPYC).", "RPBE relaxation of whole layers from a shifted start, with no symmetry, in the DFT code, 4 runs (10 to 12 atoms): 71 to 116 s each on 8 vCPUs (AMD EPYC).", "r²SCAN+rVV10 single point of a clean slab, with the search for lower states, in the DFT code (9 atoms): 249 s on 16 vCPUs (AMD EPYC).", "r²SCAN+rVV10 states of a free atom in the DFT code (1 atoms): 95 s on 8 vCPUs (AMD EPYC).", "PBEsol single point of a clean slab, with the search for lower states, in the DFT code (9 atoms): 45 s on 16 vCPUs (AMD EPYC).", "PBEsol states of a free atom in the DFT code (1 atoms): 28 s on 8 vCPUs (AMD EPYC).", "rev-vdW-DF2 single point of a clean slab, with the search for lower states, in the DFT code (9 atoms): 49 s on 16 vCPUs (AMD EPYC).", "rev-vdW-DF2 states of a free atom in the DFT code (1 atoms): 267 s on 8 vCPUs (AMD EPYC).", "RPBE single point of a clean slab, with the search for lower states, in the DFT code (9 atoms): 49 s on 16 vCPUs (AMD EPYC).", "RPBE states of a free atom in the DFT code (1 atoms): 17 s on 8 vCPUs (AMD EPYC)."]}